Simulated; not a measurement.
{"property": "local vibrational modes of a defect", "host": "Hf₀.₅Zr₀.₅O₂ in hafnia's polar orthorhombic form, with Hf and Zr in alternate (001) planes", "formula": "HfZrO4", "defect": "C on a site of O paired with an interstitial H", "symbol": "C_O–H_i", "charge": "-3", "space_group_of_the_host": "Pc", "series": ["Local modes of an interstitial H paired with another defect, in Hf₀.₅Zr₀.₅O₂ in hafnia's polar orthorhombic form, with Hf and Zr in alternate (001) planes", "Local modes of C_O–H_i in Hf₀.₅Zr₀.₅O₂ in hafnia's polar orthorhombic form, with Hf and Zr in alternate (001) planes, by charge", "Local modes of C_O–H_i(-3) across hosts"], "method": "Every value is calculated by DFT, and not measured, in the plane-wave PAW program VASP 6.6.1, and is in the meta-GGA r²SCAN unless it's under another method's name. The cell has 96 sites, on the lattice of r²SCAN in our DFT code, with one mean-value k-point, a cutoff of 500 eV and the PAW files C_GW_new, H_GW, Hf_sv_GW, O_GW_new and Zr_sv_GW. Its charge has a uniform background, and its forces no correction for that. Each run began with a rough one in PBEsol, from neutral atoms, whose mismatch in charge can set off a BRMIX warning there. The form and spin that it starts from were the lowest at this charge in HSE06, in a search of many sites, shapes and spins in our DFT code, on an earlier build, in which this charge is stable for some Fermi levels. That leaves out states whose carrier spreads into the host's bands. Such a search misses a lower form in about 4% of cases. r²SCAN relaxed that start, and moved each light atom (H#1 and C#2) by ±0.02 Å along three axes. The other force constants began as the perfect supercell's in r²SCAN, with guessed springs for new bonds. Those that a local mode needs were then calculated, by further moves along it, until at least 95% of it lay along calculated moves. That analysis is by our own code. To compare methods, the screened hybrid HSE06 and the GGAs PBEsol and RPBE were each set to relax the defect in that cell, and to move it there along the highest of those modes, up to three (only the highest of a degenerate set), allowing for a small change in their shape. All keep that one lattice. Each method's own would change its values. There is no dispersion term, spin–orbit coupling, temperature or zero-point expansion of the lattice.", "lab_check": "For modes of H, r²SCAN passed a check against 43 measured lines, mostly stretches, in Si, Ge, III–V and II–VI compounds and oxides. Taking the anharmonic fundamental where one is given, it was 3.3% off on average and 12% at worst, and its changes between defects in one host were 15% off, with the right sign in all 61 that were over 3%. Ten of those stretches have only a harmonic value, which was 5% too high on average. With the same anharmonic shifts, HSE06 was about 4% off (mostly too high), PBEsol 6% (mostly too low) and RPBE 3%. For modes of heavier atoms, r²SCAN passed a check against 45 measured lines in semiconductors, with none in an oxide. It found no mode for one. Its harmonic values of the rest were 2.0% off on average and 9% at worst, and its changes between defects in one host were 8% off, with the right sign in 269 of the 270 that were over 3%. HSE06 was about 2% off, and PBEsol and RPBE 3 to 4% too low. Over both H and heavier atoms, 45 isotope shifts were 4.6% off. Most of the measured lines were read in abstracts, reviews and tables, and no mode in a gap of the host's bands was among them.", "known_error": "In 95 defects in oxides, nitrides and other crystals with wide gaps, a cell of about twice this size changed local modes by 0.5% on average and 2.6% at most, but for one that relaxed otherwise. A 2×2×2 k-mesh changed those of about 120 defects by 0.2% on average and 3% at most. Harder PAW files at 950 eV changed 115 defects' modes by 0.5% on average and 7% at most. Moving every atom changed three defects' by at most 0.2%. A mode near a band's edge can count as local in one cell and not in another, and one can be missed if it's weakly localised, above all in a gap, or if it lies mostly on a displaced neighbour. Under 1,000 cm⁻¹ HSE06's values, which come from its forces, are now and then rough. ", "definitions": "A local mode here lies outside the perfect crystal's phonon bands (over 1% above their top, or in a gap and 2.5% clear of them), and has at least 30% of its kinetic energy on the light atoms and their neighbours. The defect's other atoms may have modes of their own, which are given apart, and only where they were calculated and lie over 2% above the bands. The point group is that of the atoms within about 3 Å of the defect, to 0.05 Å. Modes that it makes degenerate are given as one, at their mean, since the cell's shape and its k-points can split them, and can lower the point group too. Wavenumbers are harmonic unless they're called anharmonic, and are for each element's commonest isotope. Whether a mode shows in infrared absorption or Raman scattering isn't calculated. A light atom's force constants and own wavenumbers are with every other atom held, along its three principal axes, and aren't lines of a spectrum. Its quartiles are those of the wavenumbers among which its kinetic energy along that axis is shared once all atoms move. Inside the host's bands these are rough, since they rest mostly on the perfect crystal's force constants, and are no sharp lines. A small v is a vacancy.", "notes": ["In the search r²SCAN preferred a somewhat different structure, so in r²SCAN this one may be metastable."], "structure_in_r²SCAN": {"shape": "One H lies between the sites, with 1 Zr at 1.97 Å, 1 Hf at 2.02 Å and 5 O at 2.16 to 2.34 Å. One C lies on a 4-fold site of O, with 2 Zr at 2.09 to 2.12 Å, 2 Hf at 2.10 to 2.14 Å, 1 H at 2.62 Å and 3 O at 2.67 to 2.70 Å. Those two atoms are 2.62 Å apart. Of the host's other atoms, these have drawn together: Zr–O from 3.23 to 2.37 Å.", "point_group": "C1", "atoms_Å": {"H#1": "0.000 0.000 0.000", "C#2": "-0.989 1.617 -1.810", "Zr#3": "0.157 0.298 1.938", "Hf#4": "-1.942 0.293 -0.490", "Zr#5": "-2.372 2.583 -3.047", "Zr#6": "0.114 0.356 -3.113", "Hf#7": "0.492 2.560 -0.586", "O#8": "-0.641 -1.137 -1.723", "O#9": "-0.918 1.837 0.859", "O#10": "1.017 -1.507 1.369", "O#11": "-1.662 -0.675 1.417", "O#12": "1.793 1.318 0.723", "Hf#13": "0.488 -2.356 -0.528"}, "largest_force_left_eV/Å": 0.009}, "electrons_in_r²SCAN": {"net_spin_μB": 0, "least_gap_within_one_spin_at_the_k_point_eV": 3.07, "energies_of_other_net_spins_above_it_unrelaxed_eV": {"2 μB": 3.09}}, "top_of_the_host's_phonon_bands_in_r²SCAN": "784 cm⁻¹, from the force constants of a perfect cell of 144 sites. Those lack the long-range field of the longest longitudinal optical waves, which may lie higher, or in a gap. Without that field a gap among the optical bands can also close, and a mode in it then isn't listed.", "local_modes": [{"r²SCAN_wavenumber_cm⁻¹": 1517, "degeneracy": 1, "lies": "94% above the host's phonon bands", "shares_of_its_kinetic_energy": {"H#1": 0.98}, "moves_for_a_longest_of_1": {"H#1": "0.29 0.25 0.92"}, "changes_of_bonds_with_those_moves": {"H#1–Zr#3": -0.98, "H#1–Hf#4": 0.47, "H#1–O#8": 0.98, "H#1–O#9": -0.45, "H#1–O#10": -0.53, "H#1–O#11": -0.29, "H#1–O#12": -0.66, "H#1–Hf#13": 0.38}, "isotopes_in_r²SCAN": [{"change": "D in place of H at H#1", "wavenumber_cm⁻¹": 1086, "shift_cm⁻¹": -431.7, "ratio_of_H's_to_D's": 1.398}], "by_method_cm⁻¹": {"r²SCAN": 1517, "HSE06": 1516, "PBEsol": 1460, "RPBE": 1502}, "methods'_range_as_%_of_their_mean": 3.8}, {"r²SCAN_wavenumber_cm⁻¹": 1279, "degeneracy": 1, "lies": "63% above the host's phonon bands", "shares_of_its_kinetic_energy": {"H#1": 0.96}, "moves_for_a_longest_of_1": {"H#1": "0.92 -0.33 -0.20"}, "changes_of_bonds_with_those_moves": {"H#1–Zr#3": 0.18, "H#1–Hf#4": 0.89, "H#1–O#9": 0.76, "H#1–O#10": -0.54, "H#1–O#11": 0.72, "H#1–O#12": -0.47, "H#1–Hf#13": -0.54}, "isotopes_in_r²SCAN": [{"change": "D in place of H at H#1", "wavenumber_cm⁻¹": 928, "shift_cm⁻¹": -350.5, "ratio_of_H's_to_D's": 1.378}], "by_method_cm⁻¹": {"r²SCAN": 1279, "HSE06": 1299, "PBEsol": 1234, "RPBE": 1252}, "methods'_range_as_%_of_their_mean": 5.1}, {"r²SCAN_wavenumber_cm⁻¹": 1069, "degeneracy": 1, "lies": "36% above the host's phonon bands", "shares_of_its_kinetic_energy": {"H#1": 0.9, "O#9": 0.03, "O#11": 0.02}, "moves_for_a_longest_of_1": {"H#1": "0.27 0.90 -0.33"}, "changes_of_bonds_with_those_moves": {"H#1–Zr#3": 0.17, "H#1–O#8": 0.31, "H#1–O#9": -0.55, "H#1–O#10": 0.71, "H#1–O#11": 0.71, "H#1–O#12": -0.64, "H#1–Hf#13": 0.74}, "isotopes_in_r²SCAN": [{"change": "D in place of H at H#1", "no_value": "It then mixes with other modes, or no longer counts as local."}], "by_method_cm⁻¹": {"r²SCAN": 1069, "HSE06": 1082, "PBEsol": 1004, "RPBE": 1029}, "methods'_range_as_%_of_their_mean": 7.5}, {"r²SCAN_wavenumber_cm⁻¹": 830, "degeneracy": 1, "lies": "6% above the host's phonon bands, but so near them that the longest longitudinal optical waves, which the cell lacks, may reach it", "shares_of_its_kinetic_energy": {"C#2": 0.75}, "moves_for_a_longest_of_1": {"H#1": "0.01 -0.37 0.17", "C#2": "0.46 -0.20 0.86", "O#8": "-0.01 0.01 0.05", "O#9": "0.04 0.00 -0.11", "O#10": "-0.08 0.08 -0.04", "O#11": "0.07 0.08 -0.06"}, "changes_of_bonds_with_those_moves": {"H#1–Zr#3": -0.11, "H#1–Hf#4": 0.11, "H#1–O#9": 0.19, "H#1–O#10": -0.46, "H#1–O#11": -0.32, "H#1–O#12": 0.14, "H#1–Hf#13": -0.31, "C#2–Zr#5": 0.96, "C#2–Hf#4": -0.47, "C#2–Zr#6": 0.17, "C#2–Hf#7": -0.74}, "isotopes_in_r²SCAN": [{"change": "¹³C in place of ¹²C at C#2", "wavenumber_cm⁻¹": 806, "shift_cm⁻¹": -23.3}]}], "light_atoms_in_r²SCAN": [{"atom": "H#1", "neighbours_Å": {"Zr#3": 1.967, "Hf#4": 2.024, "O#8": 2.162, "O#9": 2.227, "O#10": 2.276, "O#11": 2.286, "O#12": 2.34, "Hf#13": 2.463}, "principal_axes": [{"axis": "-0.29 -0.24 -0.93", "force_constant_eV/Å²": 8.37, "own_wavenumber_cm⁻¹": 1503, "quartiles_cm⁻¹": [1520, 1520, 1520]}, {"axis": "0.93 -0.31 -0.22", "force_constant_eV/Å²": 5.85, "own_wavenumber_cm⁻¹": 1256, "quartiles_cm⁻¹": [1280, 1280, 1280]}, {"axis": "0.23 0.92 -0.31", "force_constant_eV/Å²": 3.91, "own_wavenumber_cm⁻¹": 1027, "quartiles_cm⁻¹": [1070, 1070, 1070]}], "harmonic_zero_point_energy_saved_by_D_meV": 68}, {"atom": "C#2", "neighbours_Å": {"Zr#5": 2.092, "Hf#4": 2.099, "Zr#6": 2.122, "Hf#7": 2.14}, "principal_axes": [{"axis": "-0.44 0.24 -0.86", "force_constant_eV/Å²": 26.9, "own_wavenumber_cm⁻¹": 781, "quartiles_cm⁻¹": [830, 830, 830]}, {"axis": "0.90 0.13 -0.42", "force_constant_eV/Å²": 22.0, "own_wavenumber_cm⁻¹": 706, "quartiles_cm⁻¹": [620, 770, 770]}, {"axis": "-0.01 0.96 0.27", "force_constant_eV/Å²": 18.7, "own_wavenumber_cm⁻¹": 651, "quartiles_cm⁻¹": [550, 720, 730]}]}], "bonds_by_method_Å": {"H#1–Zr#3": {"r²SCAN": 1.967, "HSE06": 1.97, "PBEsol": 1.984, "RPBE": 1.972}, "mean from C#2 to Zr#5 and Zr#6": {"r²SCAN": 2.107, "HSE06": 2.104, "PBEsol": 2.107, "RPBE": 2.101}}, "host_crystal": {"primitive_cell_Å": ["0.0000 5.0511 0.0000", "-0.0077 0.0000 5.0781", "5.2654 0.0000 -0.0080"], "supercell_matrices": {"96 sites": [[0, 0, 2], [1, 2, 0], [-2, 0, 1]]}}, "run_times": ["r²SCAN relaxation, force constants and local modes, in VASP, in the small cell (97 atoms): 6,168 s on 16 vCPUs (AMD EPYC).", "HSE06 relaxation and displacements, in VASP, in the small cell (97 atoms): 8,804 s on 32 vCPUs (AMD EPYC).", "PBEsol relaxation and displacements, in VASP, in the small cell (97 atoms): 1,386 s on 16 vCPUs (AMD EPYC).", "RPBE relaxation and displacements, in VASP, in the small cell (97 atoms): 937 s on 16 vCPUs (AMD EPYC).", "r²SCAN single point at another spin, in VASP, in the small cell (97 atoms): 614 s on 16 vCPUs (AMD EPYC)."]}